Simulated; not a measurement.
{"material": "Fm-3m La(111) on P6₃/mmc Zr₂N₂S(0001)", "family": "metals on semiconductors and insulators", "design": {"substrate": "Zr2N2S", "film": "La Fm-3m", "fit": 1}, "method": "One abrupt interface between two stoichiometric slabs in vacuum, at 0 K, with the film strained to the substrate. Each crystal was relaxed beforehand in r²SCAN+rVV10 in VASP. The learned potential PET-MAD ranked its faces and endings, and with D3 chose the arrangement, and but for a ferromagnet set the film's thinning and inner displacements and each slab's far face, which DFT holds as they are. r²SCAN+rVV10 in our DFT code (PAW, 480 eV, dipole correction) relaxed up to 6 Å on each side of the interface, and the same atoms of each slab alone, for up to three pairs of endings. The values are those of the pair with the highest work of separation less what its two cuts cost in the potential. Band edges are those of the unstrained bulk crystals in HSE06, plus any spin–orbit shift from r²SCAN in VASP, lined up by the atoms' potentials in each slab's middle, and followed to the interface along any field there.", "check_against_measurements": {"summary": "The barriers were compared with published measurements on 249 pairs, whatever face was measured and with a pair's two barriers related by its measured gap, and were 0.45 eV off for electrons and 0.53 for holes (root mean square), with the largest misses on wide gaps. Their differences between two substrates under one metal beat predicting none, though for electrons only narrowly without the gaps of over 5 eV, but those between two metals on one substrate didn't: they were 0.44 eV off against 0.38, though 70% of those measured at 0.2 eV or more had the right sign. The works were compared with those of 62 pairs, mostly from liquid drops on ceramics or glass and then raised by 28% (the median by which the solid metals' calculated surface energies exceed their liquids' measured surface tensions), and were 0.76 J/m² too high on average, most of all on nitrides, SiC and diamond, and their differences were worse than predicting none (1.04 against 0.54 J/m²). The dipole is unchecked. Where two metals' barriers were calculated to differ by 0.65 eV or more, the measured difference was typically a third of that, so a ranking of metals is the calculation's, and may not hold in real contacts. The 25 electron barriers that were calculated at 0.6 eV or less, with 1.5 eV or more for holes, were 0.5 eV too low on average. About a fifth of the library was added after this comparison: most of its magnets, ordered alloys and semimetals, every crystal of over 24 atoms, and those with Pr, Nd or a noble gas. Eleven electron barriers with those metals, seven of them Cr's, were then 0.77 eV off, or 0.43 without Cr on BN, which was 2.2 eV too low. Three more were stopped unfinished.", "properties": {"electron barrier": {"bar": "missed, with an error in a change of substrate of 0.63 eV, against a bar of 0.40 and 1.31 for predicting no change", "least_change_taken_as_resolved": "0.65 eV"}, "hole barrier": {"bar": "missed, with an error in a change of substrate of 0.80 eV, against a bar of 0.40 and 1.71 for predicting no change", "least_change_taken_as_resolved": "0.8 eV"}}, "failed": {"a barrier's change between two metals on one substrate": "an error of 0.44 eV, against a bar of 0.40 and 0.38 for predicting no change", "work of separation": "an error in a change of 1.04 J/m², against a bar of 0.45 and 0.54 for predicting no change"}}, "known_limit": "Against measurements of liquid metals on crystals with a gap, this method's works of separation did worse than predicting no change. They are those of ideal, clean faces, and can be many times the measured ones, above all on diamond, SiC and nitrides.", "warnings": ["Nothing tests whether the two crystals would react, or whether this interface could be grown. Other faces, endings or oxygen contents can give very different values."], "caution": "Some of these results are doubtful; see the notes after them.", "substrate": {"formula": "Zr2N2S", "space_group": "P6_3/mmc", "lattice_lengths_A": [3.612, 3.612, 12.842], "face": "(0001)", "cells_in_the_ending": 1, "outer_planes_before_relaxing": "N, Zr at 0.4 Å, S at 2.3 Å", "hse06_gap_eV": 1.43, "spin_orbit_coupling_included": true, "bare_ionisation_energy_eV": 5.73, "bare_electron_affinity_eV": 4.3}, "film": {"formula": "La", "space_group": "Fm-3m", "lattice_lengths_A": [5.255, 5.255, 5.255], "face": "(111)", "cells_in_the_ending": 1, "outer_planes_before_relaxing": "La, La at 3.0 Å", "bare_work_function_eV": 3.36}, "fit": "1 cell of La(111) on 1 of Zr₂N₂S(0001), with [01-1] along [11-20], in 11.3 Å² and 24 atoms; the film is strained by −2.8% and −2.8% in the plane and +3.7% along its normal", "values": {"electron_barrier_eV": -0.3, "hole_barrier_eV": 1.74, "work_of_separation_J_per_m2": 2.95, "shortest_distance_across_A": 2.65, "interface_dipole_eV": -0.64}, "standard_errors": {"electron_barrier_eV": 0.3, "hole_barrier_eV": 0.3}, "definitions": {"electron_barrier_eV": "The substrate's conduction edge less the Fermi level.", "hole_barrier_eV": "The Fermi level less the substrate's valence edge.", "work_of_separation_J_per_m2": "The energy to part the interface into two relaxed slabs, with the film still strained.", "shortest_distance_across_A": "The shortest distance between an atom of the substrate and one of the film.", "interface_dipole_eV": "How far joining raises the film's levels against the substrate's, from where a common vacuum level puts them.", "standard_errors": "Rough allowances for tied endings, a field in a slab or charge in r²SCAN's bands. They aren't statistical, and leave out the method's own error."}, "search": ["the learned potential PET-MAD, with D3's dispersion, relaxed 32 placings, and has a work of separation of 2.89 J/m² for this one", "Zr₂N₂S ends, before relaxing and in one cell of its face, in N, Zr at 0.4 Å, S at 2.3 Å"], "other_endings": [], "bonding": "shortest distance across 2.65 Å (La–N, the film's atom first); contacts within 1.17 times their covalent radii and 0.7 Å of both atoms' shortest: La–N 26.6 per nm² at 2.65–2.66 Å, La–Zr 26.6 per nm² at 3.32 Å", "structure": {"cell_A": [[3.612, 0.0, 0.0], [-1.806, 3.128, 0.0], [0.0, 0.0, 50.4]], "symbols": "N Zr S Zr N N Zr S Zr N N Zr S Zr N N Zr S Zr N La La La La", "substrate_atoms": 20, "positions_from_the_learned_potential_A": [[1.81, 1.05, 7.67], [0.0, 2.09, 8.21], [0.0, 0.0, 10.08], [-0.0, 2.09, 11.98], [1.81, 1.04, 12.41], [0.0, 2.09, 14.16], [1.81, 1.04, 14.6], [0.0, 0.0, 16.49], [1.81, 1.04, 18.39], [0.0, 2.09, 18.83], [1.81, 1.04, 20.58], [0.0, 2.09, 21.02], [0.0, 0.0, 22.92], [0.0, 2.09, 24.81], [1.81, 1.04, 25.26], [0.0, 2.09, 27.01], [1.81, 1.04, 27.4], [3.61, 0.0, 29.37], [1.81, 1.05, 31.11], [-0.0, 2.09, 32.04], [0.34, 1.38, 42.73], [2.15, 0.34, 39.77], [-0.67, 1.62, 36.95], [1.79, 3.12, 33.71]], "relaxed_positions_A": [[1.81, 1.05, 7.67], [0.0, 2.09, 8.21], [0.0, 0.0, 10.08], [-0.0, 2.09, 11.98], [1.81, 1.04, 12.41], [0.0, 2.09, 14.16], [1.81, 1.04, 14.6], [0.0, 0.0, 16.49], [1.81, 1.04, 18.39], [0.0, 2.09, 18.83], [1.81, 1.04, 20.58], [0.0, 2.09, 21.02], [0.0, 0.0, 22.92], [0.0, 2.09, 24.81], [1.81, 1.04, 25.26], [0.0, 2.08, 27.02], [1.8, 1.04, 27.4], [3.61, 0.0, 29.39], [1.8, 1.05, 31.11], [-0.0, 2.09, 32.05], [1.32, 1.18, 43.13], [3.13, 0.14, 40.17], [-0.34, 2.07, 37.26], [1.8, 3.13, 33.69]], "largest_force_eV_per_A": 0.053}, "notes_on_the_results": {"warnings": ["The Fermi level has reached r²SCAN's own conduction band, whose carriers hold it back, so the barriers are less sure. The edges are read just behind the relaxed atoms.", "A negative barrier's size isn't reliable, since the edges were corrected after the charge had settled, and the k-mesh misses the band's extremum. It means that there is little or no barrier, and that the other is about the gap.", "The interface has rearranged, moving an atom of La in La by 1.8 Å. The work includes that, and another search could end elsewhere."]}, "run_times": ["structure search with the learned potential PET-MAD and D3 (24 atoms): 56 s on 16 vCPUs (Intel Xeon).", "r²SCAN+rVV10 potentials and edges of a bulk crystal in our DFT code (10 atoms): 8 s on 16 vCPUs (AMD EPYC).", "HSE06 band edges of a bulk crystal in our DFT code (10 atoms): 9 s on 16 vCPUs (AMD EPYC).", "r²SCAN+rVV10 relaxation of a slab in our DFT code, 2 runs (20 to 24 atoms): 40 to 104 s each on 16 vCPUs (AMD EPYC, Intel Xeon).", "r²SCAN+rVV10 single point of a slab in our DFT code, 2 runs (20 to 24 atoms): 15 to 38 s each on 16 vCPUs (AMD EPYC).", "r²SCAN+rVV10 relaxation of a slab in our DFT code (4 atoms): 45 s on 16 vCPUs (AMD EPYC).", "r²SCAN+rVV10 single point of a slab in our DFT code (4 atoms): 12 s on 16 vCPUs (AMD EPYC)."]}